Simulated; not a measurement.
{"material": "Fd-3m Gd₂Ti₂O₇(110) on Fd-3m Bi₂Sn₂O₇(110)", "family": "junctions of semiconductors and insulators", "design": {"substrate": "Bi2Sn2O7", "film": "Gd2Ti2O7", "fit": 1}, "method": "One abrupt interface between two stoichiometric slabs in vacuum, at 0 K, with the film strained to the substrate. Indices are on the axes of each space group's standard setting. Each crystal was relaxed beforehand in r²SCAN+rVV10 in VASP. The learned potential PET-MAD ranked its faces and endings, and with D3 chose the arrangement, and but for magnetic metals and some other magnets set the film's thinning and inner displacements and each slab's far face, which DFT holds as they are. r²SCAN+rVV10 in our DFT code (PAW, 480 eV, dipole correction) relaxed up to 6 Å on each side of the interface, and the same atoms of each slab alone, for up to three pairs of endings. The values are those of the pair with the highest work of separation less the cost of its two cuts, which is the potential's less what the bare slabs gain in DFT. Band edges are those of the unstrained bulk crystals in HSE06, plus any spin–orbit shift, lined up by the atoms' potentials in each slab's middle, and followed to the interface along any field there. The spin–orbit shifts of Bi₂Sn₂O₇ are HSE06's own, on that build. They're how far the whole zone's edges move, against the mean potential, when the coupling is turned on. The spin–orbit shifts of Gd₂Ti₂O₇ are from r²SCAN in VASP.", "check_against_measurements": {"summary": "The valence offsets were compared with published measurements on 103 pairs, whatever face was measured, and the conduction offsets on 40, many of them derived from measured gaps. They were 0.91 and 0.93 eV off (root mean square). Half of the valence offsets were within 0.38 eV, but 19 missed by over 1 eV, and the worst by 3.9 eV. Sorted afterwards, those with a face that is said to be made neutral by a partly filled plane, or with a warning of a field, did no better than predicting no change, and those with a gap of over 6 eV were about 1.2 eV off. The work and the dipole are unchecked. About a fifth of the library was added after this comparison: most of its magnets, ordered alloys and semimetals, every crystal of over 24 atoms, and those with Pr, Nd or a noble gas.", "properties": {"valence offset": {"bar": "missed, with a mean error in a change of 0.92 eV, against a bar of 0.35 and 1.76 for predicting no change", "least_change_taken_as_resolved": "0.95 eV"}, "conduction offset": {"bar": "missed, with a mean error in a change of 0.70 eV, against a bar of 0.35 and 1.42 for predicting no change", "least_change_taken_as_resolved": "0.95 eV"}}}, "known_limit": "Where our DFT code holds a lanthanide's 4f shell in the core, it uses pslibrary's PAW files with an added f projector. That projector was set by agreement with VASP, so a repeat in VASP isn't wholly independent. Our DFT code often warns that a k-mesh, which is shifted off Γ, lacks the crystal's symmetry. For 107 bulk crystals with that warning, the HSE06 gaps were within 0.1 eV of VASP's. Its effect on the slabs is untested.", "warnings": ["The 4f electrons of Gd are held in the core, as for a trivalent atom, by pslibrary's PAW files with an added f projector that was set by agreement with VASP.", "Nothing tests how far the two crystals would react in time, or whether this interface could be grown. Other faces, endings or oxygen contents can give very different values."], "caution": "Some of these results are doubtful; see the notes after them.", "substrate": {"formula": "Bi2Sn2O7", "space_group": "Fd-3m", "lattice_lengths_A": [10.61, 10.61, 10.61], "face": "(110)", "cells_in_the_ending": 1, "outer_planes_before_relaxing": "O₂, BiSn at 0.3 Å, O₂ at 0.7 Å, Bi₂Sn₂O₆ at 2.2 Å (the cut goes through a plane of O₄, and leaves it partly filled, with O₂)", "on_the_relaxed_bare_face": "each element's outermost atom lies at a depth of 0.0 Å for O, 0.4 Å for Bi and 0.6 Å for Sn", "hse06_gap_eV": 3.37, "r2scan_rvv10_gap_without_spin_orbit_coupling_eV": 3.09, "spin_orbit_coupling_included": true, "bare_ionisation_energy_eV": 7.21, "bare_electron_affinity_eV": 3.84}, "film": {"formula": "Gd2Ti2O7", "space_group": "Fd-3m", "lattice_lengths_A": [10.132, 10.132, 10.132], "face": "(110)", "cells_in_the_ending": 1, "outer_planes_before_relaxing": "O₂, GdTi at 0.3 Å, O₂ at 0.7 Å, Gd₂Ti₂O₆ at 2.1 Å (the cut goes through a plane of O₄, and leaves it partly filled, with O₂)", "on_the_relaxed_bare_face": "each element's outermost atom lies at a depth of 0.0 Å for O, 0.4 Å for Ti and 0.4 Å for Gd", "note": "The lattice lengths are the unstrained crystal's, and the bare levels the strained film's.", "hse06_gap_eV": 4.49, "r2scan_rvv10_gap_without_spin_orbit_coupling_eV": 3.29, "spin_orbit_coupling_included": true, "bare_ionisation_energy_eV": 6.99, "bare_electron_affinity_eV": 2.5}, "fit": "1 cell of Gd₂Ti₂O₇(110) on 1 of Bi₂Sn₂O₇(110), with [1-10] along [1-10], in 79.6 Å² and 242 atoms; the film is strained by +4.7% and +4.7% in the plane and −2.7% along its normal", "values": {"valence_offset_eV": -0.45, "conduction_offset_eV": 0.67, "work_of_separation_J_per_m2": 2.52, "shortest_distance_across_A": 1.96, "interface_dipole_eV": -0.67, "alignment": "straddling (type I), with the lower conduction edge in Bi₂Sn₂O₇ and the higher valence edge in Bi₂Sn₂O₇"}, "standard_errors": {}, "definitions": {"valence_offset_eV": "The film's valence edge less the substrate's.", "conduction_offset_eV": "The film's conduction edge less the substrate's.", "work_of_separation_J_per_m2": "The energy to part the interface into two relaxed slabs, with the film still strained.", "shortest_distance_across_A": "The shortest distance between an atom of the substrate and one of the film.", "interface_dipole_eV": "How far joining raises the film's levels against the substrate's, from where a common vacuum level puts them."}, "search": ["the learned potential PET-MAD, with D3's dispersion, relaxed 32 placings, and has a work of separation of 2.52 J/m² for this one", "Bi₂Sn₂O₇ ends, before relaxing and in one cell of its face, in O₂, BiSn at 0.3 Å, O₂ at 0.7 Å, Bi₂Sn₂O₆ at 2.2 Å (the cut goes through a plane of O₄, and leaves it partly filled, with O₂)", "Gd₂Ti₂O₇ ends, before relaxing and in one cell of its face, in O₂, GdTi at 0.3 Å, O₂ at 0.7 Å, Gd₂Ti₂O₆ at 2.1 Å (the cut goes through a plane of O₄, and leaves it partly filled, with O₂)", "the potential has no spin, and was given Y in place of Gd"], "other_endings": [], "bonding": "shortest distance across 1.96 Å (Ti–O, the film's atom first); contacts within 1.17 times their covalent radii and 0.7 Å of both atoms' shortest: Ti–O 3.8 per nm² at 1.96–2.02 Å, O–Sn 3.8 per nm² at 2.01–2.07 Å, O–Bi 2.5 per nm² at 2.23–2.35 Å, Gd–O 5.0 per nm² at 2.23–2.65 Å", "structure": {"cell_A": [[7.503, 0.0, 0.0], [0.0, 10.61, 0.0], [0.0, 0.0, 53.76]], "symbols": "O O Bi Sn O O Bi Bi Sn Sn O O O O O O O O O O Bi Bi Sn Sn O O O O Bi Bi Sn Sn O O O O O O O O O O Bi Bi Sn Sn O O O O Bi Bi Sn Sn O O O O O O O O O O Bi Bi Sn Sn O O O O Bi Bi Sn Sn O O O O O O O O O O Bi Bi Sn Sn O O O O Bi Bi Sn Sn O O O O O O O O Bi Sn O O O O Gd Ti O O Gd Gd Ti Ti O O O O O O O O O O Gd Gd Ti Ti O O O O Gd Gd Ti Ti O O O O O O O O O O Gd Gd Ti Ti O O O O Gd Gd Ti Ti O O O O O O O O O O Gd Gd Ti Ti O O O O Gd Gd Ti Ti O O O O O O O O O O Gd Gd Ti Ti O O O O Gd Gd Ti Ti O O O O O O O O O O Gd Gd Ti Ti O O O O Gd Gd Ti Ti O O O O O O O O Gd Ti O O", "substrate_atoms": 110, "positions_from_the_learned_potential_A": [[5.67, 8.4, 6.79], [1.16, 7.92, 6.72], [3.98, 9.72, 7.11], [7.35, 9.35, 7.28], [1.33, 0.12, 7.47], [5.92, 0.25, 7.54], [1.62, 6.99, 8.55], [5.4, 6.33, 9.22], [1.73, 1.24, 9.08], [5.66, 1.37, 9.19], [3.43, 8.52, 8.78], [7.38, 5.56, 9.14], [7.47, 2.26, 9.1], [3.71, 0.93, 8.67], [0.13, 8.5, 9.11], [4.08, 4.67, 9.0], [1.6, 10.59, 10.65], [2.17, 2.69, 10.47], [5.25, 2.57, 10.72], [5.96, 10.57, 10.58], [0.25, 4.08, 10.81], [3.64, 9.12, 11.01], [7.49, 9.26, 10.99], [3.76, 3.96, 10.88], [5.96, 7.95, 11.3], [5.23, 5.38, 11.26], [2.2, 5.23, 11.33], [1.6, 8.02, 11.34], [5.63, 1.33, 12.82], [1.88, 1.33, 12.82], [5.63, 6.63, 12.82], [1.88, 6.63, 12.82], [0.0, 2.65, 12.82], [3.75, 0.0, 12.82], [3.75, 7.49, 12.82], [0.0, 5.77, 12.82], [3.75, 3.12, 12.82], [0.0, 10.15, 12.82], [5.3, 5.31, 14.37], [5.95, 7.96, 14.37], [1.55, 7.96, 14.37], [2.2, 5.31, 14.37], [3.75, 9.28, 14.7], [0.0, 3.98, 14.7], [3.75, 3.98, 14.7], [0.0, 9.28, 14.7], [2.2, 2.65, 15.03], [1.55, 0.0, 15.03], [5.95, 0.0, 15.03], [5.3, 2.65, 15.03], [1.88, 6.63, 16.57], [5.63, 6.63, 16.57], [1.88, 1.33, 16.57], [5.63, 1.33, 16.57], [3.75, 7.96, 16.57], [0.0, 5.31, 16.57], [0.0, 2.19, 16.57], [3.75, 0.46, 16.57], [0.0, 8.42, 16.57], [3.75, 4.84, 16.57], [1.55, 0.0, 18.12], [2.2, 2.65, 18.12], [5.3, 2.65, 18.12], [5.95, 0.0, 18.12], [0.0, 3.98, 18.45], [3.75, 9.28, 18.45], [0.0, 9.28, 18.45], [3.75, 3.98, 18.45], [5.95, 7.96, 18.78], [5.3, 5.31, 18.78], [2.2, 5.31, 18.78], [1.55, 7.96, 18.78], [5.45, 1.55, 20.34], [1.72, 1.16, 20.46], [5.62, 6.61, 20.32], [1.89, 6.64, 20.33], [7.38, 2.77, 20.42], [3.66, 0.02, 20.36], [3.76, 7.49, 20.36], [0.0, 5.77, 20.38], [3.87, 3.15, 20.34], [0.11, 10.11, 20.34], [5.32, 5.26, 21.84], [5.94, 8.04, 21.77], [1.49, 7.89, 21.91], [2.2, 5.23, 21.8], [4.02, 9.17, 22.16], [0.02, 4.18, 22.14], [3.75, 3.97, 22.24], [0.01, 9.28, 22.21], [2.22, 2.65, 22.58], [1.44, 0.1, 22.55], [5.94, 10.52, 22.68], [5.26, 2.57, 22.52], [1.71, 6.85, 24.17], [5.46, 6.42, 24.48], [1.85, 1.36, 24.12], [5.64, 1.36, 24.13], [3.68, 8.05, 24.12], [7.41, 5.35, 24.32], [7.49, 2.21, 24.29], [3.73, 0.5, 24.2], [0.09, 8.43, 24.08], [3.83, 4.66, 24.16], [1.55, 10.58, 25.65], [5.9, 10.57, 25.67], [3.74, 9.52, 25.82], [7.46, 9.21, 25.97], [6.01, 7.79, 26.32], [1.48, 7.81, 26.26], [5.82, 8.21, 46.94], [1.36, 7.94, 47.04], [3.99, 9.55, 46.61], [0.04, 9.07, 46.68], [1.42, 10.59, 46.41], [5.83, 0.2, 46.5], [1.8, 6.7, 45.01], [5.58, 6.75, 45.01], [1.72, 1.07, 44.92], [5.67, 1.13, 44.93], [3.69, 8.12, 45.03], [7.43, 5.55, 45.02], [7.46, 1.88, 44.93], [3.68, 0.46, 45.0], [7.47, 8.54, 44.97], [3.69, 5.22, 45.2], [1.53, 0.01, 43.47], [2.25, 2.73, 43.94], [5.16, 2.81, 44.1], [5.89, 10.56, 43.55], [7.25, 3.83, 43.71], [3.48, 9.34, 43.25], [7.39, 9.08, 43.17], [3.69, 4.17, 43.7], [6.01, 7.87, 42.99], [5.26, 5.29, 43.07], [2.28, 5.41, 43.05], [1.45, 7.98, 43.0], [5.78, 1.15, 41.47], [2.1, 1.68, 41.7], [5.8, 6.45, 41.58], [2.04, 6.61, 41.58], [7.5, 2.63, 41.71], [3.77, 0.13, 41.55], [3.67, 7.58, 41.61], [7.48, 5.77, 41.54], [3.69, 3.29, 41.69], [7.36, 10.04, 41.6], [5.22, 5.27, 40.22], [5.98, 7.91, 40.22], [1.47, 7.91, 40.22], [2.22, 5.27, 40.22], [3.72, 9.24, 39.9], [7.48, 3.94, 39.89], [3.72, 3.93, 39.89], [7.48, 9.24, 39.9], [2.23, 2.6, 39.57], [1.47, 10.58, 39.57], [5.98, 10.57, 39.57], [5.22, 2.6, 39.57], [1.85, 6.59, 38.15], [5.6, 6.59, 38.15], [1.85, 1.28, 38.15], [5.6, 1.28, 38.15], [3.72, 7.87, 38.15], [7.48, 5.31, 38.15], [7.47, 2.16, 38.15], [3.72, 0.4, 38.15], [7.48, 8.43, 38.15], [3.72, 4.75, 38.15], [1.47, 10.57, 36.73], [2.23, 2.6, 36.73], [5.22, 2.6, 36.73], [5.97, 10.57, 36.73], [7.47, 3.94, 36.41], [3.72, 9.24, 36.41], [7.47, 9.24, 36.41], [3.73, 3.94, 36.41], [5.98, 7.91, 36.09], [5.22, 5.27, 36.09], [2.22, 5.27, 36.08], [1.47, 7.91, 36.08], [5.6, 1.28, 34.67], [1.85, 1.29, 34.67], [5.6, 6.59, 34.66], [1.85, 6.59, 34.66], [7.48, 2.56, 34.67], [3.73, 0.01, 34.66], [3.72, 7.47, 34.66], [7.48, 5.71, 34.67], [3.73, 3.12, 34.67], [7.47, 10.06, 34.67], [5.22, 5.27, 33.24], [5.98, 7.91, 33.25], [1.47, 7.91, 33.25], [2.22, 5.27, 33.24], [3.72, 9.24, 32.92], [7.48, 3.94, 32.92], [3.72, 3.93, 32.92], [7.48, 9.24, 32.92], [2.23, 2.6, 32.6], [1.47, 10.58, 32.6], [5.98, 10.57, 32.6], [5.22, 2.6, 32.6], [1.71, 6.78, 31.18], [5.44, 6.4, 31.22], [2.05, 1.19, 31.23], [5.8, 1.34, 31.2], [3.71, 7.88, 31.17], [7.45, 5.35, 31.21], [7.43, 2.25, 31.19], [3.69, 0.34, 31.21], [0.06, 8.5, 31.2], [3.78, 4.72, 31.21], [1.37, 0.02, 29.84], [2.21, 2.6, 29.75], [5.09, 2.54, 29.82], [5.97, 10.59, 29.78], [0.3, 4.01, 29.45], [4.14, 9.22, 29.41], [0.07, 9.25, 29.45], [3.76, 3.86, 29.49], [6.0, 7.9, 29.16], [5.22, 5.25, 29.18], [2.18, 5.29, 29.23], [1.37, 7.9, 29.08], [5.47, 1.55, 27.75], [1.7, 1.14, 27.84], [5.78, 6.46, 27.83], [2.08, 6.61, 27.76], [7.48, 2.6, 27.75], [3.71, 0.16, 27.86], [3.72, 7.36, 27.9], [7.44, 5.62, 27.74], [3.82, 3.25, 27.72], [0.04, 10.12, 27.75], [5.11, 5.33, 26.35], [2.25, 5.21, 26.38], [0.29, 3.95, 25.97], [3.72, 3.94, 25.94], [2.22, 2.67, 25.69], [5.18, 2.63, 25.67]], "relaxed_positions_A": [[5.67, 8.4, 6.79], [1.16, 7.92, 6.72], [3.98, 9.72, 7.11], [7.35, 9.35, 7.28], [1.33, 0.12, 7.47], [5.92, 0.25, 7.54], [1.62, 6.99, 8.55], [5.4, 6.33, 9.22], [1.73, 1.24, 9.08], [5.66, 1.37, 9.19], [3.43, 8.52, 8.78], [7.38, 5.56, 9.14], [7.47, 2.26, 9.1], [3.71, 0.93, 8.67], [0.13, 8.5, 9.11], [4.08, 4.67, 9.0], [1.6, 10.59, 10.65], [2.17, 2.69, 10.47], [5.25, 2.57, 10.72], [5.96, 10.57, 10.58], [0.25, 4.08, 10.81], [3.64, 9.12, 11.01], [7.49, 9.26, 10.99], [3.76, 3.96, 10.88], [5.96, 7.95, 11.3], [5.23, 5.38, 11.26], [2.2, 5.23, 11.33], [1.6, 8.02, 11.34], [5.63, 1.33, 12.82], [1.88, 1.33, 12.82], [5.63, 6.63, 12.82], [1.88, 6.63, 12.82], [0.0, 2.65, 12.82], [3.75, 0.0, 12.82], [3.75, 7.49, 12.82], [0.0, 5.77, 12.82], [3.75, 3.12, 12.82], [0.0, 10.15, 12.82], [5.3, 5.31, 14.37], [5.95, 7.96, 14.37], [1.55, 7.96, 14.37], [2.2, 5.31, 14.37], [3.75, 9.28, 14.7], [0.0, 3.98, 14.7], [3.75, 3.98, 14.7], [0.0, 9.28, 14.7], [2.2, 2.65, 15.03], [1.55, 0.0, 15.03], [5.95, 0.0, 15.03], [5.3, 2.65, 15.03], [1.88, 6.63, 16.57], [5.63, 6.63, 16.57], [1.88, 1.33, 16.57], [5.63, 1.33, 16.57], [3.75, 7.96, 16.57], [0.0, 5.31, 16.57], [0.0, 2.19, 16.57], [3.75, 0.46, 16.57], [0.0, 8.42, 16.57], [3.75, 4.84, 16.57], [1.55, 0.0, 18.12], [2.2, 2.65, 18.12], [5.3, 2.65, 18.12], [5.95, 0.0, 18.12], [0.0, 3.98, 18.45], [3.75, 9.28, 18.45], [0.0, 9.28, 18.45], [3.75, 3.98, 18.45], [5.95, 7.96, 18.78], [5.3, 5.31, 18.78], [2.2, 5.31, 18.78], [1.55, 7.96, 18.78], [5.45, 1.55, 20.36], [1.72, 1.14, 20.39], [5.62, 6.61, 20.33], [1.87, 6.64, 20.32], [7.45, 2.74, 20.4], [3.7, 0.03, 20.33], [3.75, 7.49, 20.35], [0.0, 5.77, 20.36], [3.86, 3.16, 20.34], [0.12, 10.11, 20.33], [5.26, 5.32, 21.88], [5.95, 8.06, 21.75], [1.48, 7.9, 21.9], [2.19, 5.23, 21.79], [4.03, 9.17, 22.14], [0.18, 4.11, 22.16], [3.77, 3.98, 22.24], [0.02, 9.3, 22.21], [2.17, 2.72, 22.6], [1.45, 0.12, 22.53], [5.94, 10.53, 22.66], [5.21, 2.54, 22.52], [1.7, 6.87, 24.18], [5.43, 6.36, 24.4], [1.84, 1.36, 24.11], [5.63, 1.36, 24.13], [3.7, 8.03, 24.08], [7.43, 5.35, 24.25], [7.48, 2.22, 24.26], [3.72, 0.5, 24.2], [0.11, 8.46, 24.08], [3.84, 4.67, 24.16], [1.54, 10.59, 25.65], [5.9, 10.56, 25.66], [3.75, 9.51, 25.8], [7.46, 9.21, 25.98], [6.02, 7.79, 26.33], [1.49, 7.81, 26.26], [5.83, 8.22, 46.98], [1.36, 7.95, 47.08], [3.99, 9.55, 46.66], [0.05, 9.08, 46.72], [1.42, 10.59, 46.46], [5.83, 0.2, 46.54], [1.8, 6.71, 45.06], [5.58, 6.75, 45.06], [1.72, 1.07, 44.97], [5.67, 1.13, 44.97], [3.69, 8.12, 45.08], [7.44, 5.55, 45.06], [7.46, 1.88, 44.97], [3.68, 0.46, 45.04], [7.48, 8.54, 45.02], [3.69, 5.22, 45.25], [1.53, 0.01, 43.51], [2.26, 2.73, 43.98], [5.17, 2.81, 44.15], [5.89, 10.56, 43.6], [7.25, 3.83, 43.76], [3.48, 9.35, 43.3], [7.4, 9.08, 43.22], [3.7, 4.18, 43.74], [6.02, 7.87, 43.04], [5.26, 5.29, 43.12], [2.28, 5.41, 43.09], [1.45, 7.98, 43.04], [5.78, 1.16, 41.52], [2.11, 1.68, 41.74], [5.81, 6.45, 41.63], [2.04, 6.61, 41.63], [7.5, 2.64, 41.76], [3.77, 0.13, 41.59], [3.67, 7.58, 41.65], [7.48, 5.77, 41.58], [3.69, 3.29, 41.74], [7.36, 10.04, 41.64], [5.23, 5.27, 40.26], [5.98, 7.91, 40.26], [1.47, 7.91, 40.27], [2.23, 5.27, 40.26], [3.73, 9.24, 39.94], [7.48, 3.94, 39.94], [3.73, 3.94, 39.94], [7.48, 9.24, 39.94], [2.23, 2.6, 39.62], [1.47, 10.58, 39.62], [5.98, 10.58, 39.62], [5.22, 2.6, 39.62], [1.85, 6.59, 38.2], [5.61, 6.59, 38.2], [1.85, 1.28, 38.2], [5.6, 1.28, 38.2], [3.73, 7.87, 38.2], [7.48, 5.31, 38.2], [7.48, 2.17, 38.2], [3.73, 0.4, 38.2], [7.48, 8.43, 38.2], [3.73, 4.75, 38.2], [1.47, 10.58, 36.78], [2.23, 2.61, 36.78], [5.22, 2.61, 36.78], [5.98, 10.57, 36.78], [7.48, 3.94, 36.46], [3.73, 9.24, 36.45], [7.48, 9.24, 36.45], [3.73, 3.94, 36.46], [5.98, 7.91, 36.13], [5.23, 5.27, 36.13], [2.23, 5.27, 36.13], [1.47, 7.91, 36.13], [5.6, 1.29, 34.71], [1.85, 1.29, 34.71], [5.6, 6.59, 34.71], [1.85, 6.59, 34.71], [7.48, 2.56, 34.71], [3.73, 0.01, 34.71], [3.73, 7.47, 34.71], [7.48, 5.71, 34.71], [3.73, 3.13, 34.71], [7.48, 10.06, 34.71], [5.23, 5.27, 33.29], [5.98, 7.91, 33.29], [1.47, 7.91, 33.29], [2.23, 5.27, 33.29], [3.73, 9.24, 32.97], [7.48, 3.94, 32.97], [3.73, 3.94, 32.97], [7.48, 9.24, 32.97], [2.23, 2.6, 32.65], [1.47, 10.58, 32.65], [5.98, 10.58, 32.64], [5.22, 2.6, 32.64], [1.7, 6.79, 31.21], [5.44, 6.4, 31.23], [2.04, 1.21, 31.26], [5.79, 1.34, 31.25], [3.71, 7.87, 31.19], [7.45, 5.35, 31.23], [7.44, 2.2, 31.23], [3.7, 0.39, 31.24], [0.06, 8.51, 31.23], [3.79, 4.69, 31.24], [1.39, 0.01, 29.86], [2.22, 2.59, 29.79], [5.12, 2.55, 29.84], [5.98, 10.57, 29.82], [0.3, 3.98, 29.48], [4.12, 9.21, 29.42], [0.06, 9.27, 29.49], [3.79, 3.89, 29.5], [6.01, 7.89, 29.17], [5.2, 5.24, 29.17], [2.21, 5.28, 29.23], [1.38, 7.91, 29.09], [5.49, 1.52, 27.75], [1.73, 1.15, 27.85], [5.78, 6.49, 27.8], [2.07, 6.62, 27.78], [7.49, 2.6, 27.75], [3.73, 0.12, 27.81], [3.73, 7.35, 27.89], [7.45, 5.65, 27.76], [3.79, 3.2, 27.73], [0.02, 10.13, 27.76], [5.14, 5.3, 26.33], [2.26, 5.22, 26.39], [0.26, 3.97, 25.97], [3.71, 3.94, 25.97], [2.22, 2.69, 25.66], [5.19, 2.64, 25.67]], "largest_force_eV_per_A": 0.024}, "notes_on_the_results": {"warnings": ["Bi₂Sn₂O₇'s bare levels, and so the dipole, are those of its partly filled plane, and may be far from a real surface's. So may the line-up, where the crystals hardly bond.", "In the slab of Gd₂Ti₂O₇, the elements' potentials have shifted from the bulk's by amounts that differ by 0.47 eV, and their mean places its edges.", "Gd₂Ti₂O₇'s bare levels, and so the dipole, are those of its partly filled plane, and may be far from a real surface's. So may the line-up, where the crystals hardly bond.", "The comparison with measurements had no search of the whole zone, and took every spin–orbit shift from r²SCAN, so it doesn't test how the edges of Bi₂Sn₂O₇ are found here."]}, "run_times": ["structure search with the learned potential PET-MAD and D3 (242 atoms): 896 s on 16 vCPUs (AMD EPYC).", "r²SCAN+rVV10 potentials and edges of a bulk crystal in our DFT code (22 atoms): 18 s on 16 vCPUs (AMD EPYC).", "HSE06 band edges of a bulk crystal in our DFT code (22 atoms): 12 s on 60 vCPUs (AMD EPYC).", "r²SCAN+rVV10 potentials and edges of a bulk crystal in our DFT code (22 atoms): 9 s on 16 vCPUs (AMD EPYC).", "HSE06 band edges of a bulk crystal in our DFT code (22 atoms): 91 s on 60 vCPUs (AMD EPYC).", "r²SCAN+rVV10 relaxation of a slab in our DFT code, 3 runs (132 to 242 atoms): 543 to 6,186 s each on 16 vCPUs (Intel Xeon).", "r²SCAN+rVV10 single point of a slab in our DFT code, 2 runs (132 to 242 atoms): 360 to 2,256 s each on 16 vCPUs (AMD EPYC, Intel Xeon).", "r²SCAN+rVV10 relaxation of a slab in our DFT code (110 atoms): 88 s on 16 vCPUs (Intel Xeon).", "r²SCAN+rVV10 single point of a slab in our DFT code (110 atoms): 66 s on 16 vCPUs (Intel Xeon).", "HSE06 band edges of Bi₂Sn₂O₇, at listed points and over the zone, in our DFT code (22 atoms): 24 s on 16 vCPUs (AMD EPYC).", "HSE06 band edges of Bi₂Sn₂O₇ over the zone, without and with spin–orbit coupling, each started from r²SCAN, in our DFT code (22 atoms): 488 s on 16 vCPUs (Intel Xeon).", "HSE06 band edges of Gd₂Ti₂O₇, at listed points and over the zone, in our DFT code (22 atoms): 23 s on 16 vCPUs (AMD EPYC)."]}